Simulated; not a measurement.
{"material": "P6₃/mmc Er(0001) on P6₃/mmc InSe(0001)", "family": "metals on semiconductors and insulators", "design": {"substrate": "InSe", "film": "Er", "fit": 1}, "method": "One abrupt interface between two stoichiometric slabs in vacuum, at 0 K, with the film strained to the substrate. Indices are on the axes of each space group's standard setting. Each crystal was relaxed beforehand in r²SCAN+rVV10 in VASP. The learned potential PET-MAD ranked its faces and endings, and with D3 chose the arrangement, and but for magnetic metals and some other magnets set the film's thinning and inner displacements and each slab's far face, which DFT holds as they are. r²SCAN+rVV10 in our DFT code (PAW, 480 eV, dipole correction) relaxed up to 6 Å on each side of the interface, and the same atoms of each slab alone, for up to three pairs of endings. The values are those of the pair with the highest work of separation less the cost of its two cuts, which is the potential's less what the bare slabs gain in DFT. Band edges are those of the unstrained bulk crystals in HSE06, plus any spin–orbit shift from r²SCAN in VASP, lined up by the atoms' potentials in each slab's middle, and followed to the interface along any field there.", "check_against_measurements": {"summary": "The barriers were compared with published measurements on 249 pairs, whatever face was measured and with a pair's two barriers related by its measured gap, and were 0.45 eV off for electrons and 0.53 for holes (root mean square), with the largest misses on wide gaps. Their differences between two substrates under one metal beat predicting none, though for electrons only narrowly without the gaps of over 5 eV, but those between two metals on one substrate didn't: they were 0.44 eV off against 0.38, though 70% of those measured at 0.2 eV or more had the right sign. The works were compared with those of 62 pairs, mostly from liquid drops on ceramics or glass and then raised by 28% (the median by which the solid metals' calculated surface energies exceed their liquids' measured surface tensions), and were 0.76 J/m² too high on average, most of all on nitrides, SiC and diamond, and their differences were worse than predicting none (1.04 against 0.54 J/m²). The dipole is unchecked. Where two metals' barriers were calculated to differ by 0.65 eV or more, the measured difference was typically a third of that, so a ranking of metals is the calculation's, and may not hold in real contacts. The 25 electron barriers that were calculated at 0.6 eV or less, with 1.5 eV or more for holes, were 0.5 eV too low on average. About a fifth of the library was added after this comparison: most of its magnets, ordered alloys and semimetals, every crystal of over 24 atoms, and those with Pr, Nd or a noble gas. Eleven electron barriers with those metals, seven of them Cr's, were then 0.77 eV off, or 0.43 without Cr on BN, which was 2.2 eV too low. Three more were stopped unfinished.", "properties": {"electron barrier": {"bar": "missed, with an error in a change of substrate of 0.63 eV, against a bar of 0.40 and 1.31 for predicting no change", "least_change_taken_as_resolved": "0.65 eV"}, "hole barrier": {"bar": "missed, with an error in a change of substrate of 0.80 eV, against a bar of 0.40 and 1.71 for predicting no change", "least_change_taken_as_resolved": "0.8 eV"}}, "failed": {"a barrier's change between two metals on one substrate": "an error of 0.44 eV, against a bar of 0.40 and 0.38 for predicting no change", "work of separation": "an error in a change of 1.04 J/m², against a bar of 0.45 and 0.54 for predicting no change"}}, "known_limit": "Against measurements of liquid metals on crystals with a gap, this method's works of separation did worse than predicting no change. They are those of ideal, clean faces, and can be many times the measured ones, above all on diamond, SiC and nitrides. Where our DFT code holds a lanthanide's 4f shell in the core, it uses pslibrary's PAW files with an added f projector. That projector was set by agreement with VASP, so a repeat in VASP isn't wholly independent.", "warnings": ["The 4f electrons of Er are held in the core, as for a trivalent atom, by pslibrary's PAW files with an added f projector that was set by agreement with VASP.", "Nothing tests how far the two crystals would react in time, or whether this interface could be grown. Other faces, endings or oxygen contents can give very different values."], "caution": "Some of these results are doubtful; see the notes after them.", "substrate": {"formula": "InSe", "space_group": "P6_3/mmc", "lattice_lengths_A": [4.026, 4.026, 16.911], "face": "(0001)", "cells_in_the_ending": 1, "outer_planes_before_relaxing": "Se, In at 1.3 Å", "on_the_relaxed_bare_face": "each element's outermost atom lies at a depth of 0.0 Å for Se and 1.3 Å for In", "hse06_gap_eV": 1.12, "r2scan_rvv10_gap_without_spin_orbit_coupling_eV": 0.81, "spin_orbit_coupling_included": true, "bare_ionisation_energy_eV": 5.69, "bare_electron_affinity_eV": 4.57}, "film": {"formula": "Er", "space_group": "P6_3/mmc", "lattice_lengths_A": [3.568, 3.568, 5.516], "face": "(0001)", "cells_in_the_ending": 1, "outer_planes_before_relaxing": "Er, Er at 2.8 Å", "note": "The lattice lengths are the unstrained crystal's, and the bare levels the strained film's.", "bare_work_function_eV": 3.48}, "fit": "4 cells of Er(0001) on 3 of InSe(0001), with [2-1-10] along [1-100], in 42.1 Å² and 56 atoms; the film is strained by −2.3% and −2.3% in the plane and +2.0% along its normal", "values": {"electron_barrier_eV": 0.83, "hole_barrier_eV": 0.29, "work_of_separation_J_per_m2": 2.1, "shortest_distance_across_A": 2.63, "interface_dipole_eV": -1.93}, "standard_errors": {}, "definitions": {"electron_barrier_eV": "The substrate's conduction edge less the Fermi level.", "hole_barrier_eV": "The Fermi level less the substrate's valence edge.", "work_of_separation_J_per_m2": "The energy to part the interface into two relaxed slabs, with the film still strained.", "shortest_distance_across_A": "The shortest distance between an atom of the substrate and one of the film.", "interface_dipole_eV": "How far joining raises the film's levels against the substrate's, from where a common vacuum level puts them."}, "search": ["the learned potential PET-MAD, with D3's dispersion, relaxed 32 placings, and has a work of separation of 2.03 J/m² for this one", "InSe ends, before relaxing and in one cell of its face, in Se, In at 1.3 Å", "Er ends, before relaxing and in one cell of its face, in Er, Er at 2.8 Å", "the potential has no spin, and was given Y in place of Er"], "other_endings": [], "bonding": "shortest distance across 2.63 Å (Er–Se, the film's atom first); contacts within 1.17 times their covalent radii and 0.7 Å of both atoms' shortest: Er–Se 16.6 per nm² at 2.63–2.84 Å", "structure": {"cell_A": [[0.0, 6.973, 0.0], [-6.038, -3.486, 0.0], [0.0, 0.0, 50.4]], "symbols": "Se In In Se Se In In Se Se In In Se Se In In Se Se In In Se Se In In Se Se In In Se Se In In Se Se In In Se Er Er Er Er Er Er Er Er Er Er Er Er Er Er Er Er Er Er Er Er", "substrate_atoms": 36, "positions_from_the_learned_potential_A": [[-4.02, 2.33, 7.15], [-2.01, 1.17, 8.42], [-2.01, 1.16, 11.22], [-4.03, 2.32, 12.48], [-2.01, 1.16, 15.61], [-4.03, 2.32, 16.88], [-4.03, 2.32, 19.67], [-2.01, 1.16, 20.94], [-4.03, 2.32, 24.07], [-2.02, 1.16, 25.37], [-4.08, -0.02, 27.56], [-4.03, 2.33, 29.45], [-6.03, -1.16, 7.15], [-4.02, -2.32, 8.42], [-4.03, -2.32, 11.22], [-6.04, -1.16, 12.48], [-4.03, -2.32, 15.61], [-6.04, -1.16, 16.88], [-6.04, -1.16, 19.67], [-4.03, -2.32, 20.94], [-6.04, -1.16, 24.07], [-4.02, 4.64, 25.38], [-0.0, 0.06, 27.56], [-0.0, 2.32, 29.45], [-2.01, -1.16, 7.15], [-6.03, 1.17, 8.42], [-6.04, 1.16, 11.22], [-2.01, 5.81, 12.48], [-6.04, 1.16, 15.61], [-2.01, 5.81, 16.88], [-2.01, 5.81, 19.67], [-6.04, 1.16, 20.94], [-2.01, 5.81, 24.07], [-0.0, 4.66, 25.37], [-1.97, 3.46, 27.57], [-2.02, -1.16, 29.45], [-0.02, 2.32, 43.25], [-1.02, 4.07, 40.42], [-0.02, 2.33, 37.48], [-1.04, 4.13, 34.59], [-0.02, 2.34, 32.12], [-0.02, 5.8, 43.25], [-1.02, 0.59, 40.42], [-0.02, 5.82, 37.48], [-1.06, 0.56, 34.59], [-0.02, 5.86, 31.47], [-3.04, 0.57, 43.25], [-4.04, 2.33, 40.42], [-3.04, 0.59, 37.48], [-4.04, 2.33, 34.43], [-3.06, 0.57, 31.46], [-3.04, 4.06, 43.25], [-4.04, -1.16, 40.42], [-3.04, 4.07, 37.48], [-3.99, -1.16, 34.59], [-3.01, 4.07, 31.47]], "relaxed_positions_A": [[-4.02, 2.33, 7.15], [-2.01, 1.17, 8.42], [-2.01, 1.16, 11.22], [-4.03, 2.32, 12.48], [-2.01, 1.16, 15.61], [-4.03, 2.32, 16.88], [-4.03, 2.32, 19.67], [-2.01, 1.16, 20.94], [-4.03, 2.32, 24.07], [-2.02, 1.16, 25.38], [-4.04, -0.03, 27.53], [-4.03, 2.32, 29.53], [-6.03, -1.16, 7.15], [-4.02, -2.32, 8.42], [-4.03, -2.32, 11.22], [-6.04, -1.16, 12.48], [-4.03, -2.32, 15.61], [-6.04, -1.16, 16.88], [-6.04, -1.16, 19.67], [-4.03, -2.32, 20.94], [-6.04, -1.16, 24.07], [-4.02, 4.64, 25.38], [0.02, 0.01, 27.52], [0.04, 2.28, 29.32], [-2.01, -1.16, 7.15], [-6.03, 1.17, 8.42], [-6.04, 1.16, 11.22], [-2.01, 5.81, 12.48], [-6.04, 1.16, 15.61], [-2.01, 5.81, 16.88], [-2.01, 5.81, 19.67], [-6.04, 1.16, 20.94], [-2.01, 5.81, 24.07], [0.0, 4.66, 25.38], [-1.97, 3.45, 27.54], [-2.01, -1.16, 29.52], [-0.01, 2.33, 42.99], [-1.02, 4.09, 40.16], [-0.02, 2.34, 37.22], [-1.05, 4.13, 34.44], [-0.02, 2.36, 31.94], [-0.01, 5.82, 42.99], [-1.02, 0.6, 40.16], [-0.02, 5.83, 37.22], [-1.04, 0.57, 34.45], [-0.02, 5.83, 31.52], [-3.03, 0.59, 42.99], [-4.04, 2.34, 40.16], [-3.04, 0.6, 37.22], [-4.04, 2.34, 34.43], [-3.02, 0.59, 31.52], [-3.03, 4.07, 42.99], [-4.04, -1.14, 40.16], [-3.04, 4.08, 37.22], [-4.0, -1.14, 34.44], [-3.05, 4.1, 31.5]], "largest_force_eV_per_A": 0.045}, "notes_on_the_results": {"warnings": ["The joined cell has rearranged, moving an atom of In in InSe by 2.4 Å, and another search could end elsewhere."]}, "run_times": ["structure search with the learned potential PET-MAD and D3 (56 atoms): 104 s on 16 vCPUs (AMD EPYC).", "r²SCAN+rVV10 potentials and edges of a bulk crystal in our DFT code (8 atoms): 8 s on 16 vCPUs (Intel Xeon).", "HSE06 band edges of a bulk crystal in our DFT code (8 atoms): 14 s on 16 vCPUs (Intel Xeon).", "r²SCAN+rVV10 relaxation of a slab in our DFT code, 3 runs (20 to 56 atoms): 30 to 207 s each on 16 vCPUs (AMD EPYC).", "r²SCAN+rVV10 single point of a slab in our DFT code, 3 runs (20 to 56 atoms): 21 to 196 s each on 16 vCPUs (AMD EPYC)."]}